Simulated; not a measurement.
{"formula": "Y3Ru2Rh", "space_group": "Cmmm", "property": "orbital make-up of the electronic states", "method": {"name": "r²SCAN, with Löwdin's projections of the states", "program": "our DFT code", "known_error": "In our tests on 61 crystals, our DFT code and VASP agreed within 0.05 eV on a centre and 1 point on a share nine times in ten, but another choice of orbitals often changes a share by 10 to 60% of itself, and typically moves a centre by 0.1 eV, or by 0.3 for an early metal's d and 0.7 for a metal's p."}, "notes": ["Our DFT code projects the states on free atoms' orbitals, made orthogonal by Löwdin's method, and our own script averages over energy, so counts and shares are approximate.", "A shell's centre is the mean energy of the middle 80% of its filled states, over all its element's atoms, and its marks are the means around their 10% and 90% points. Its count includes its share of the bonds, so a formally empty shell has one too.", "Energies are from the Fermi level, and states are counted down to −12 eV, or −17 for Y 4d. A shell may have gaps between its marks, so its centre is a mean and needn't be a level. Weight in a distant band can pull a mark far out, and the centre too.", "Densities of states are of both spins, and are converged to about 5%, except beside narrow peaks and in dips. Those at the Fermi level are averaged over about 0.1 eV, so beside a steep edge they take in its tail.", "The rest of the states lies in shells that aren't named, such as most elements' outer s, or in no orbital, as between the atoms. Most metals' empty p shells aren't projected on, so their neighbours' counts and shares take in part of that weight.", "The d shell of Y is wide enough to take in part of the neighbours' states, so its weight in the filled states and at the Fermi level can be too high."], "values": {"filled_shells": {"Y 4d": {"electrons_per_atom": 2.0, "centre_eV": -1.96, "lower_mark_eV": -3.2, "upper_mark_eV": -0.5}, "Ru 4d": {"electrons_per_atom": 7.5, "centre_eV": -1.46, "lower_mark_eV": -2.7, "upper_mark_eV": -0.6}, "Rh 4d": {"electrons_per_atom": 8.4, "centre_eV": -2.2, "lower_mark_eV": -3.1, "upper_mark_eV": -1.1}}, "states_at_the_fermi_level_per_eV_per_atom": 0.53, "mean_states_per_eV_per_atom_in_ranges_from_the_fermi_level": {"−1.5 to 0 eV": 1.43, "−0.3 to 0 eV": 0.59, "0 to 0.3 eV": 0.49, "0 to 1.5 eV": 0.4}, "shares_at_the_fermi_level_percent": {"Y 4d": 34, "Ru 4d": 32, "Rh 4d": 12, "the rest": 22}, "states_at_the_fermi_level_per_eV_per_atom_of_its_element": {"Y 4d": 0.35, "Ru 4d": 0.51, "Rh 4d": 0.38}}, "structure": {"cell": {"a": 4.809, "b": 14.414, "c": 6.793}, "sites": [["Y", "4k", 0, 0, 0.2481], ["Y", "8n", 0, 0.3341, 0.2473], ["Ru", "2b", 0.5, 0, 0], ["Ru", "2c", 0.5, 0, 0.5], ["Ru", "4i", 0, 0.1673, 0], ["Rh", "4j", 0, 0.1666, 0.5]], "relaxed_in": "r²SCAN", "starting_structure": "a guess, made by putting other elements into another crystal's structure, and relaxing or resizing it with learned potentials"}, "ground_state": {"method": "r²SCAN", "program": "our DFT code", "energy_above_hull_meV_per_atom": 13, "magnetic_order": "none"}, "notes_on_the_results": {"notes": ["Within 1.5 eV of the Fermi level the density of states, per eV and atom and averaged over about 0.1 eV, is highest (2.33) at −1.10 eV. Within 1.5 eV of the Fermi level it is lowest (0.25) at +0.75 eV."]}, "run_times": {"this_property": ["Our DFT code, r²SCAN single point with density of states (12 atoms, 384 k-points, 2,250-point k-mesh for the density of states): 2.1 min on 16 vCPUs (Intel Xeon)."]}}